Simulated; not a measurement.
{"material": "Fm-3m PbS(110) on F-43m BeSe(110)", "family": "junctions of semiconductors and insulators", "design": {"substrate": "BeSe", "film": "PbS", "fit": 1}, "method": "One abrupt interface between two stoichiometric slabs in vacuum, at 0 K, with the film strained to the substrate. Indices are on the axes of each space group's standard setting. Each crystal was relaxed beforehand in r²SCAN+rVV10 in VASP. The learned potential PET-MAD ranked its faces and endings, and with D3 chose the arrangement, and but for magnetic metals and some other magnets set the film's thinning and inner displacements and each slab's far face, which DFT holds as they are. r²SCAN+rVV10 in our DFT code (PAW, 480 eV, dipole correction) relaxed up to 6 Å on each side of the interface, and the same atoms of each slab alone, for up to three pairs of endings. The values are those of the pair with the highest work of separation less the cost of its two cuts, which is the potential's less what the bare slabs gain in DFT. Band edges are those of the unstrained bulk crystals in HSE06, plus any spin–orbit shift, lined up by the atoms' potentials in each slab's middle, and followed to the interface along any field there. The spin–orbit shifts of PbS are HSE06's own, on that build. They're how far the whole zone's edges move, against the mean potential, when the coupling is turned on. The spin–orbit shifts of BeSe are from r²SCAN in VASP.", "check_against_measurements": {"summary": "The valence offsets were compared with published measurements on 103 pairs, whatever face was measured, and the conduction offsets on 40, many of them derived from measured gaps. They were 0.91 and 0.93 eV off (root mean square). Half of the valence offsets were within 0.38 eV, but 19 missed by over 1 eV, and the worst by 3.9 eV. Sorted afterwards, those with a face that is said to be made neutral by a partly filled plane, or with a warning of a field, did no better than predicting no change, and those with a gap of over 6 eV were about 1.2 eV off. The work and the dipole are unchecked. About a fifth of the library was added after this comparison: most of its magnets, ordered alloys and semimetals, every crystal of over 24 atoms, and those with Pr, Nd or a noble gas.", "properties": {"valence offset": {"bar": "missed, with a mean error in a change of 0.92 eV, against a bar of 0.35 and 1.76 for predicting no change", "least_change_taken_as_resolved": "0.95 eV"}, "conduction offset": {"bar": "missed, with a mean error in a change of 0.70 eV, against a bar of 0.35 and 1.42 for predicting no change", "least_change_taken_as_resolved": "0.95 eV"}}}, "known_limit": "Our DFT code often warns that a k-mesh, which is shifted off Γ, lacks the crystal's symmetry. For 107 bulk crystals with that warning, the HSE06 gaps were within 0.1 eV of VASP's. Its effect on the slabs is untested.", "warnings": ["Nothing tests how far the two crystals would react in time, or whether this interface could be grown. Other faces, endings or oxygen contents can give very different values."], "caution": "Some of these results are doubtful; see the notes after them.", "substrate": {"formula": "BeSe", "space_group": "F-43m", "lattice_lengths_A": [5.156, 5.156, 5.156], "face": "(110)", "cells_in_the_ending": 1, "outer_planes_before_relaxing": "BeSe, BeSe at 1.8 Å", "on_the_relaxed_bare_face": "each element's outermost atom lies at a depth of 0.0 Å for Se and 0.5 Å for Be", "hse06_gap_eV": 3.34, "r2scan_rvv10_gap_without_spin_orbit_coupling_eV": 3.06, "spin_orbit_coupling_included": true, "bare_ionisation_energy_eV": 6.39, "bare_electron_affinity_eV": 3.05}, "film": {"formula": "PbS", "space_group": "Fm-3m", "lattice_lengths_A": [5.944, 5.944, 5.944], "face": "(110)", "cells_in_the_ending": 1, "outer_planes_before_relaxing": "PbS, PbS at 2.1 Å", "on_the_relaxed_bare_face": "each element's outermost atom lies at a depth of 0.0 Å for Pb and 0.1 Å for S", "note": "The lattice lengths are the unstrained crystal's, and the bare levels the strained film's.", "hse06_gap_eV": 0.3, "r2scan_rvv10_gap_without_spin_orbit_coupling_eV": 0.59, "spin_orbit_coupling_included": true, "bare_ionisation_energy_eV": 4.57, "bare_electron_affinity_eV": 4.26}, "fit": "3 cells of PbS(110) on 4 of BeSe(110), with [1-1-2] along [1-10], in 75.2 Å² and 146 atoms; the film is strained by +0.1% and +0.1% in the plane and −0.1% along its normal", "values": {"valence_offset_eV": 0.59, "conduction_offset_eV": -2.44, "work_of_separation_J_per_m2": 0.36, "shortest_distance_across_A": 2.1, "interface_dipole_eV": -1.23, "alignment": "straddling (type I), with the lower conduction edge in PbS and the higher valence edge in PbS"}, "standard_errors": {}, "definitions": {"valence_offset_eV": "The film's valence edge less the substrate's.", "conduction_offset_eV": "The film's conduction edge less the substrate's.", "work_of_separation_J_per_m2": "The energy to part the interface into two relaxed slabs, with the film still strained.", "shortest_distance_across_A": "The shortest distance between an atom of the substrate and one of the film.", "interface_dipole_eV": "How far joining raises the film's levels against the substrate's, from where a common vacuum level puts them."}, "search": ["the learned potential PET-MAD, with D3's dispersion, relaxed 32 placings, and has a work of separation of 0.38 J/m² for this one", "BeSe ends, before relaxing and in one cell of its face, in BeSe, BeSe at 1.8 Å", "PbS ends, before relaxing and in one cell of its face, in PbS, PbS at 2.1 Å"], "other_endings": [], "bonding": "shortest distance across 2.10 Å (S–Be, the film's atom first); contacts within 1.17 times their covalent radii and 0.7 Å of both atoms' shortest: S–Be 2.7 per nm² at 2.10–2.11 Å, Pb–Se 1.3 per nm² at 2.91 Å", "structure": {"cell_A": [[7.291, 0.0, 0.0], [0.0, 10.311, 0.0], [0.0, 0.0, 53.76]], "symbols": "Be Se Be Se Be Se Be Se Be Se Be Se Be Se Be Se Be Se Be Se Be Se Be Se Be Se Be Se Be Se Be Se Be Se Be Se Be Se Be Se Be Se Be Se Be Se Be Se Be Se Be Se Be Se Be Se Be Se Be Se Be Se Be Se Be Se Be Se Be Se Be Se Be Se Be Se Be Se Be Se Pb S Pb S Pb S Pb S Pb S Pb S Pb S Pb S Pb S Pb S Pb S Pb S Pb S Pb S Pb S Pb S Pb S Pb S Pb S Pb S Pb S Pb S Pb S Pb S Pb S Pb S Pb S Pb S Pb S Pb S Pb S Pb S Pb S", "substrate_atoms": 80, "positions_from_the_learned_potential_A": [[1.82, 2.21, 7.44], [0.0, 1.21, 6.89], [0.0, 0.01, 8.77], [1.82, 3.87, 8.83], [1.82, 2.57, 10.66], [0.0, 1.28, 10.64], [0.0, 0.0, 12.46], [1.82, 3.87, 12.46], [1.82, 2.58, 14.29], [0.0, 1.29, 14.29], [0.0, 0.0, 16.11], [1.82, 3.87, 16.11], [1.82, 2.58, 17.93], [0.0, 1.29, 17.93], [0.01, 10.3, 19.76], [1.82, 3.88, 19.74], [1.76, 2.62, 21.58], [0.02, 1.25, 21.6], [0.06, 0.04, 23.53], [1.77, 3.79, 23.47], [1.82, 7.36, 7.44], [0.0, 6.36, 6.89], [0.0, 5.17, 8.77], [1.82, 9.03, 8.83], [1.82, 7.73, 10.66], [0.0, 6.44, 10.64], [0.0, 5.16, 12.46], [1.82, 9.02, 12.46], [1.82, 7.73, 14.29], [0.0, 6.44, 14.29], [0.0, 5.16, 16.11], [1.82, 9.02, 16.11], [1.82, 7.73, 17.93], [0.0, 6.44, 17.93], [7.29, 5.16, 19.72], [1.83, 9.0, 19.76], [1.86, 7.71, 21.59], [7.28, 6.49, 21.54], [0.02, 4.8, 22.84], [1.84, 8.94, 23.45], [5.47, 2.21, 7.44], [3.65, 1.21, 6.89], [3.65, 0.01, 8.77], [5.47, 3.87, 8.83], [5.47, 2.57, 10.66], [3.65, 1.28, 10.64], [3.65, 0.0, 12.46], [5.47, 3.87, 12.46], [5.47, 2.58, 14.29], [3.65, 1.29, 14.29], [3.65, 0.0, 16.11], [5.47, 3.87, 16.11], [5.47, 2.58, 17.93], [3.65, 1.29, 17.93], [3.63, 10.3, 19.71], [5.47, 3.87, 19.73], [5.5, 2.5, 21.49], [3.6, 1.34, 21.5], [3.64, 9.97, 22.81], [5.46, 3.79, 23.26], [5.47, 7.36, 7.44], [3.65, 6.36, 6.89], [3.65, 5.17, 8.77], [5.47, 9.03, 8.83], [5.47, 7.73, 10.66], [3.65, 6.44, 10.64], [3.65, 5.16, 12.46], [5.47, 9.02, 12.46], [5.47, 7.73, 14.29], [3.65, 6.44, 14.29], [3.65, 5.16, 16.11], [5.47, 9.02, 16.11], [5.47, 7.73, 17.93], [3.65, 6.44, 17.93], [3.64, 5.17, 19.79], [5.46, 9.02, 19.73], [5.42, 7.75, 21.57], [3.65, 6.4, 21.68], [3.63, 5.02, 23.56], [5.48, 9.08, 23.33], [1.01, 6.62, 46.87], [3.7, 4.72, 46.8], [4.81, 6.52, 44.96], [2.39, 8.23, 45.02], [1.13, 6.55, 42.65], [3.73, 4.71, 42.63], [4.85, 6.49, 40.63], [2.42, 8.21, 40.63], [1.2, 6.49, 38.53], [3.64, 4.77, 38.53], [4.85, 6.49, 36.43], [2.42, 8.21, 36.43], [1.2, 6.49, 34.33], [3.64, 4.77, 34.33], [4.85, 6.49, 32.23], [2.42, 8.21, 32.23], [1.16, 6.5, 30.12], [3.52, 4.62, 30.11], [4.89, 6.46, 28.01], [2.41, 8.18, 27.83], [1.31, 6.56, 25.81], [3.73, 5.4, 25.64], [3.45, 10.06, 46.87], [6.14, 8.16, 46.8], [7.24, 9.95, 44.96], [4.82, 1.36, 45.02], [3.56, 9.98, 42.65], [6.16, 8.14, 42.63], [7.28, 9.93, 40.63], [4.85, 1.34, 40.63], [3.64, 9.93, 38.53], [6.07, 8.21, 38.53], [7.28, 9.93, 36.43], [4.85, 1.34, 36.43], [3.64, 9.93, 34.33], [6.07, 8.21, 34.33], [7.28, 9.93, 32.23], [4.85, 1.34, 32.23], [3.68, 9.93, 30.16], [6.06, 8.22, 30.24], [0.03, 10.0, 27.84], [4.81, 1.28, 28.07], [3.92, 9.71, 25.99], [6.05, 8.19, 26.42], [5.88, 3.19, 46.87], [1.27, 1.28, 46.8], [2.38, 3.08, 44.96], [7.25, 4.79, 45.02], [5.99, 3.11, 42.65], [1.3, 1.27, 42.63], [2.42, 3.05, 40.63], [7.28, 4.77, 40.63], [6.07, 3.05, 38.53], [1.2, 1.34, 38.53], [2.42, 3.05, 36.43], [7.28, 4.77, 36.43], [6.07, 3.05, 34.33], [1.2, 1.34, 34.33], [2.42, 3.05, 32.23], [7.28, 4.77, 32.23], [6.1, 3.03, 30.14], [1.29, 1.49, 30.12], [2.44, 3.11, 28.07], [0.12, 4.82, 27.94], [6.03, 3.01, 26.0], [0.41, 1.0, 25.37]], "relaxed_positions_A": [[1.82, 2.21, 7.44], [0.0, 1.21, 6.89], [0.0, 0.01, 8.77], [1.82, 3.87, 8.83], [1.82, 2.57, 10.66], [0.0, 1.28, 10.64], [0.0, 0.0, 12.46], [1.82, 3.87, 12.46], [1.82, 2.58, 14.29], [0.0, 1.29, 14.29], [0.0, 0.0, 16.11], [1.82, 3.87, 16.11], [1.82, 2.58, 17.93], [0.0, 1.29, 17.93], [0.01, 10.3, 19.77], [1.82, 3.88, 19.75], [1.77, 2.62, 21.59], [0.02, 1.26, 21.6], [0.04, 0.04, 23.54], [1.79, 3.78, 23.48], [1.82, 7.36, 7.44], [0.0, 6.36, 6.89], [0.0, 5.17, 8.77], [1.82, 9.03, 8.83], [1.82, 7.73, 10.66], [0.0, 6.44, 10.64], [0.0, 5.16, 12.46], [1.82, 9.02, 12.46], [1.82, 7.73, 14.29], [0.0, 6.44, 14.29], [0.0, 5.16, 16.11], [1.82, 9.02, 16.11], [1.82, 7.73, 17.93], [0.0, 6.44, 17.93], [7.29, 5.16, 19.72], [1.83, 9.0, 19.76], [1.86, 7.71, 21.6], [7.29, 6.48, 21.55], [0.04, 4.8, 22.87], [1.83, 8.94, 23.47], [5.47, 2.21, 7.44], [3.65, 1.21, 6.89], [3.65, 0.01, 8.77], [5.47, 3.87, 8.83], [5.47, 2.57, 10.66], [3.65, 1.28, 10.64], [3.65, 0.0, 12.46], [5.47, 3.87, 12.46], [5.47, 2.58, 14.29], [3.65, 1.29, 14.29], [3.65, 0.0, 16.11], [5.47, 3.87, 16.11], [5.47, 2.58, 17.93], [3.65, 1.29, 17.93], [3.64, 10.3, 19.71], [5.47, 3.86, 19.73], [5.5, 2.51, 21.51], [3.61, 1.33, 21.52], [3.63, 9.97, 22.83], [5.48, 3.8, 23.29], [5.47, 7.36, 7.44], [3.65, 6.36, 6.89], [3.65, 5.17, 8.77], [5.47, 9.03, 8.83], [5.47, 7.73, 10.66], [3.65, 6.44, 10.64], [3.65, 5.16, 12.46], [5.47, 9.02, 12.46], [5.47, 7.73, 14.29], [3.65, 6.44, 14.29], [3.65, 5.16, 16.11], [5.47, 9.02, 16.11], [5.47, 7.73, 17.93], [3.65, 6.44, 17.93], [3.64, 5.17, 19.8], [5.46, 9.01, 19.74], [5.43, 7.74, 21.58], [3.65, 6.41, 21.68], [3.64, 5.02, 23.57], [5.47, 9.06, 23.35], [1.01, 6.63, 46.85], [3.7, 4.72, 46.79], [4.81, 6.52, 44.95], [2.38, 8.24, 45.01], [1.13, 6.55, 42.64], [3.72, 4.71, 42.62], [4.85, 6.5, 40.62], [2.42, 8.22, 40.62], [1.2, 6.5, 38.52], [3.63, 4.78, 38.52], [4.85, 6.5, 36.42], [2.42, 8.22, 36.42], [1.2, 6.5, 34.32], [3.63, 4.78, 34.32], [4.85, 6.5, 32.22], [2.42, 8.22, 32.22], [1.17, 6.5, 30.12], [3.5, 4.64, 30.12], [4.88, 6.45, 28.02], [2.4, 8.18, 27.8], [1.29, 6.56, 25.79], [3.73, 5.42, 25.64], [3.44, 10.07, 46.85], [6.13, 8.16, 46.79], [7.24, 9.96, 44.95], [4.81, 1.36, 45.01], [3.56, 9.99, 42.64], [6.15, 8.15, 42.62], [7.28, 9.93, 40.62], [4.85, 1.34, 40.62], [3.63, 9.93, 38.52], [6.06, 8.22, 38.52], [7.28, 9.93, 36.42], [4.85, 1.34, 36.42], [3.63, 9.93, 34.32], [6.06, 8.22, 34.32], [7.28, 9.93, 32.22], [4.85, 1.34, 32.22], [3.69, 9.93, 30.17], [6.04, 8.23, 30.24], [0.07, 10.0, 27.85], [4.8, 1.29, 28.11], [3.95, 9.73, 26.03], [6.08, 8.18, 26.44], [5.87, 3.19, 46.85], [1.27, 1.29, 46.79], [2.38, 3.09, 44.95], [7.24, 4.8, 45.01], [5.99, 3.12, 42.64], [1.29, 1.28, 42.62], [2.42, 3.06, 40.62], [7.28, 4.78, 40.62], [6.06, 3.06, 38.52], [1.2, 1.34, 38.52], [2.42, 3.06, 36.42], [7.28, 4.78, 36.42], [6.06, 3.06, 34.32], [1.2, 1.34, 34.32], [2.42, 3.06, 32.22], [7.28, 4.78, 32.22], [6.11, 3.04, 30.14], [1.27, 1.5, 30.13], [2.44, 3.11, 28.08], [0.11, 4.82, 27.95], [6.01, 3.02, 26.04], [0.35, 1.0, 25.38]], "largest_force_eV_per_A": 0.029}, "notes_on_the_results": {"warnings": ["Spin–orbit coupling may close or invert PbS's gap, so its edges may be out by a few tenths of an eV.", "The crystals have begun to react or mix, and the values include that. These atoms have lost at least half of their shortest bonds to their own crystal, and are bonded to the other: 1 S of PbS (from Pb to Be).", "The comparison with measurements had no search of the whole zone, and took every spin–orbit shift from r²SCAN, so it doesn't test how the edges of PbS are found here."]}, "run_times": ["structure search with the learned potential PET-MAD and D3 (146 atoms): 206 s on 16 vCPUs (Intel Xeon).", "r²SCAN+rVV10 potentials and edges of a bulk crystal in our DFT code, 2 runs (2 atoms): 5 s each on 16 vCPUs (AMD EPYC, Intel Xeon).", "HSE06 band edges of a bulk crystal in our DFT code, 2 runs (2 atoms): 8 to 9 s each on 16 vCPUs (AMD EPYC).", "r²SCAN+rVV10 relaxation of a slab in our DFT code, 3 runs (66 to 146 atoms): 51 to 148 s each on 16 vCPUs (AMD EPYC, Intel Xeon).", "r²SCAN+rVV10 single point of a slab in our DFT code, 3 runs (66 to 146 atoms): 34 to 136 s each on 16 vCPUs (AMD EPYC, Intel Xeon).", "HSE06 band edges of BeSe, at listed points and over the zone, in our DFT code (2 atoms): 7 s on 16 vCPUs (AMD EPYC).", "HSE06 band edges of PbS, at listed points and over the zone, in our DFT code (2 atoms): 9 s on 16 vCPUs (AMD EPYC).", "HSE06 band edges of PbS over the zone, without and with spin–orbit coupling, each started from r²SCAN, in our DFT code (2 atoms): 54 s on 16 vCPUs (Intel Xeon)."]}